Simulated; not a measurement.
{"what": "One Ar atom of 15 eV hits a monolayer of MoS₂, along the normal, as an ion from a plasma would", "aimed_at": "a point 0.1 Å from the middle of the widest gap between the top atoms", "series": "Other records change one of the energy, the projectile, the angle, the aim and the surface.", "method": "Born–Oppenheimer dynamics on r²SCAN forces from plane-wave PAW DFT in VASP, at a cutoff of 400 eV, with the PAW files S_GW, Mo_sv_GW and Ar_GW, the Γ point, Gaussian smearing of 0.08 eV and no dipole correction. Our script moved the atoms by velocity Verlet, with a varying time step. The slab was relaxed in r²SCAN, to forces of 0.01 eV/Å, and starts at rest, with no thermal or zero-point motion. The Ar arrives as a neutral atom with 15 eV far from the surface, and stands for an ion that has been neutralised on its way in. Atoms over 7.1 Å to the side of the first contact have a weak friction, which takes up what would have spread sideways, unless the projectile has touched them or they're off their sites. Spin-polarised states are tried as atoms come loose. They're also tried every 70 steps while a bond is broken. If a trial's state is lower, and the atom or group that gains the moment is loose, that gets the difference back as motion, having been pulled back by too high a state. Otherwise the difference is lost. Whatever comes clear of the slab is taken out of the cell, and its energy is corrected for the rest of its way by calculating it and the slab apart. The run ends 60 fs after the last atom had 1 eV or was on its way out, or at a limit of time or steps. It goes on for up to 510 fs after the hardest collision while a halogen, or a projectile heavier than He, is driven in and most of the energy is potential, since it may then rebound. If a bond has changed, or the slab has gained or lost an atom, it's then relaxed with its back held, which is a sudden quench.", "surface": "The sheet has the bulk crystal's lattice, and hangs free. For this impact it was repeated sideways, to 2.25 times the area. The cell is Mo₃₆S₇₂, over 314 Å², and 3.1 Å thick.", "known_errors": "This is one trajectory, and no yield or mean. The first collision changes smoothly with the aim and the energy, but what leaves and what damage stays can change wholly with a shift of a few tenths of an Å, as a real surface's vibrations would bring. The surface is undamaged, where one under a plasma is soon disordered. The electrons stay in their ground state, so an ion's neutralisation energy and any heating of the electrons are left out. Along the part of its path that lies no more than 1 Å outside the slab, Lindhard and Scharff's formula puts the projectile's loss to them at 0.3 eV (2% of its energy), which is only a rough guide for so slow an atom. The usual cells' sizes and frictions were tested with the learned potential NEP89 and a ZBL repulsion, on 780 impacts of Ar at 25 to 75 eV on 13 surfaces, against cells of about 800 to 1,500 atoms, which for the amorphous ones were wider but no deeper. The projectile's fate was the same in 97%, and the energy that it kept differed by a mean 0.4% of the impact's. Where either cell lost an atom off its top, both lost as many in about 70%. The counts of broken bonds differed by 28% of their mean. The sheet has no substrate, which would stiffen it, and could catch or send back what passes through. This sort of impact hasn't been checked against measurements.", "depths": "Depths count down from the host's top, which is the highest atom of its own elements in the slab at rest, outside any loose molecule, and are negative above that. Bonds are judged by distance.", "first_atoms_near_the_line_of_flight_in_r²SCAN": [{"atom": "S", "depth_Å": 0.0, "off_the_line_by_Å": 1.73, "bonded_to": "3 Mo", "its_shortest_bond_Å": 2.4, "Bader_charge_e": -0.65}, {"atom": "S", "depth_Å": 0.0, "off_the_line_by_Å": 1.87, "bonded_to": "3 Mo", "its_shortest_bond_Å": 2.4, "Bader_charge_e": -0.65}, {"atom": "S", "depth_Å": 0.0, "off_the_line_by_Å": 1.9, "bonded_to": "3 Mo", "its_shortest_bond_Å": 2.4, "Bader_charge_e": -0.65}, {"atom": "Mo", "depth_Å": 1.56, "off_the_line_by_Å": 1.77, "bonded_to": "6 S", "its_shortest_bond_Å": 2.4, "Bader_charge_e": 1.29}], "outcome_in_r²SCAN": "The Ar is reflected, and keeps 5.66 eV (37.7% of its energy). Nothing else leaves within 182 fs. No bond is left broken or new.", "the_trajectory_in_r²SCAN": {"fs": 182, "steps": 63, "the_projectile's_greatest_depth_Å": -0.39, "its_closest_approaches_Å": {"Mo": 2.71, "S": 2.12}, "what_came_clear": [{"what": "Ar", "through": "the top", "clear_after_fs": 124, "kinetic_energy_far_away_eV": 5.66, "degrees_from_the_normal": 0, "turned_by_degrees": 180, "cost_of_the_rest_of_its_way_when_taken_out_eV": 0.03}], "greatest_kinetic_energy_of_one_of_the_slab's_atoms_eV": {"S": {"in_the_trajectory": 1.02, "from_a_head-on_collision_of_two_free_atoms": 14.82}, "Mo": {"in_the_trajectory": 1.33, "from_a_head-on_collision_of_two_free_atoms": 12.45}}, "where_the_energy_is_at_the_end_eV": {"the_motion_of_all_that_left": 5.66, "the_motion_of_all_that_stayed": 4.99, "potential_energy": 4.17, "taken_up_by_friction": 0.23, "lost_by_the_total's_error": -0.05}, "some_steps": {"columns": ["fs", "the projectile's depth, Å", "its kinetic energy, eV", "its nearest atom, Å", "the slab's kinetic energy, eV", "the potential energy, eV"], "rows": [[1.3, -3.29, 15.02, "S 3.72", 0.0, -0.02], [8.9, -2.64, 14.87, "S 3.16", 0.0, 0.14], [16.7, -1.99, 13.88, "S 2.65", 0.02, 1.13], [25.0, -1.35, 10.33, "S 2.25", 0.29, 4.43], [33.2, -0.85, 5.0, "S 2.12", 1.57, 8.49], [39.0, -0.62, 2.24, "S 2.17", 2.69, 10.12], [78.1, -0.82, 2.5, "S 2.46", 2.94, 9.63], [93.9, -1.5, 4.97, "S 2.80", 3.02, 7.07], [106.7, -2.15, 5.62, "S 3.32", 3.69, 5.74], [119.1, -2.8, 5.69, "S 3.90", 3.2, 6.14], [161.2, null, null, null, 5.15, 4.11]]}}, "the_hardest_collision": {"about": "The step with the greatest force on the projectile, before anything had left. Its potential energy counts from the slab at rest and the projectile far away, and is a single point in each method on r²SCAN's structures.", "fs": 33.2, "depth_Å": -0.85, "nearest_atom": "S", "distance_Å": 2.12, "r²SCAN_force_eV_per_Å": 12.1, "the_projectile's_kinetic_energy_eV": 5.0, "potential_energy_eV": {"r²SCAN": 8.49, "r²SCAN+rVV10": 8.3, "PBEsol": 7.56, "RPBE": 8.9}, "the_methods'_spread": "1.34 eV, which is 9% of the impact's energy"}, "tests": [{"test": "The whole impact again in r²SCAN, in a larger cell (Mo₆₃S₁₂₆, over 549 Å² and 3.1 Å thick)", "outcome": "The Ar is reflected, and keeps 5.66 eV (37.7% of its energy). Nothing else leaves within 185 fs. No bond is left broken or new.", "the_projectile's_greatest_depth_Å": -0.39, "the_fastest_recoil_eV": 1.33}], "starting_structure": {"about": "36 atoms at and beneath the first contact, relaxed in r²SCAN. All places are in Cartesian Å, with x and y from the aim, and z from the host's top. The line of flight crosses x = y = 0 at z = -1.56.", "cell": [[-19.039, 0.0, 0.0], [-9.52, -16.488, 0.0], [0.0, 0.0, 17.1]], "r²SCAN_gap_on_these_k-points_eV": 1.78, "atoms": ["S 1.49 0.88 0.00", "S -0.09 -1.87 0.00", "S -1.68 0.88 0.00", "S 3.08 -1.87 0.00", "S -0.09 3.63 0.00", "S -3.27 -1.87 0.00", "S 4.67 0.88 0.00", "S 3.08 3.63 0.00", "S 1.49 -4.61 0.00", "S -3.27 3.63 0.00", "S -1.68 -4.61 0.00", "S -4.85 0.88 0.00", "Mo 1.49 -0.95 -1.56", "Mo -0.09 1.80 -1.56", "Mo -1.68 -0.95 -1.56", "Mo 3.08 1.80 -1.56", "Mo -0.09 -3.70 -1.56", "Mo -3.27 1.80 -1.56", "Mo 4.67 -0.95 -1.56", "Mo 1.49 4.55 -1.56", "Mo 3.08 -3.70 -1.56", "Mo -1.68 4.55 -1.56", "Mo -3.27 -3.70 -1.56", "Mo -4.85 -0.95 -1.56", "S 1.49 0.88 -3.11", "S -0.09 -1.87 -3.11", "S -1.68 0.88 -3.11", "S 3.08 -1.87 -3.11", "S -0.09 3.63 -3.11", "S -3.27 -1.87 -3.11", "S 4.67 0.88 -3.11", "S 3.08 3.63 -3.11", "S 1.49 -4.61 -3.11", "S -3.27 3.63 -3.11", "S -1.68 -4.61 -3.11", "S -4.85 0.88 -3.11"]}, "run_times": ["r²SCAN relaxation in VASP, 2 runs (108 to 189 atoms): 1,553 to 9,887 s each on 32 vCPUs (AMD EPYC).", "single points of a free atom or molecule in VASP, in several spin states (r²SCAN) (1 atoms): 32 s on 16 vCPUs (AMD EPYC).", "a leg of a r²SCAN trajectory in VASP, 5 runs (109 to 190 atoms): 5,807 to 8,411 s each on 32 vCPUs (AMD EPYC, Intel Xeon).", "single points in VASP (r²SCAN, r²SCAN+rVV10, PBEsol, RPBE), 2 runs (108 to 109 atoms): 626 to 1,070 s each on 32 vCPUs (AMD EPYC, Intel Xeon).", "single points of a free atom or molecule in VASP, in several spin states (r²SCAN, r²SCAN+rVV10, PBEsol, RPBE) (1 atoms): 54 s on 16 vCPUs (AMD EPYC).", "r²SCAN single point in VASP, with Bader's charges by critic2 (108 atoms): 309 s on 32 vCPUs (AMD EPYC)."]}